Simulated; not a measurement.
{"material": "R-3m NaScO₂(10-14) on I4/mmm Ba₂ZnN₂(001)", "family": "junctions of semiconductors and insulators", "design": {"substrate": "Ba2ZnN2", "film": "NaScO2", "fit": 1}, "method": "One abrupt interface between two stoichiometric slabs in vacuum, at 0 K, with the film strained to the substrate. Indices are on the axes of each space group's standard setting. Each crystal was relaxed beforehand in r²SCAN+rVV10 in VASP. The learned potential PET-MAD ranked its faces and endings, and with D3 chose the arrangement, and but for magnetic metals and some other magnets set the film's thinning and inner displacements and each slab's far face, which DFT holds as they are. r²SCAN+rVV10 in our DFT code (PAW, 480 eV, dipole correction) relaxed up to 6 Å on each side of the interface, and the same atoms of each slab alone, for up to three pairs of endings. The values are those of the pair with the highest work of separation less the cost of its two cuts, which is the potential's less what the bare slabs gain in DFT. Band edges are those of the unstrained bulk crystals in HSE06, plus any spin–orbit shift from r²SCAN in VASP, lined up by the atoms' potentials in each slab's middle, and followed to the interface along any field there.", "check_against_measurements": {"summary": "The valence offsets were compared with published measurements on 103 pairs, whatever face was measured, and the conduction offsets on 40, many of them derived from measured gaps. They were 0.91 and 0.93 eV off (root mean square). Half of the valence offsets were within 0.38 eV, but 19 missed by over 1 eV, and the worst by 3.9 eV. Sorted afterwards, those with a face that is said to be made neutral by a partly filled plane, or with a warning of a field, did no better than predicting no change, and those with a gap of over 6 eV were about 1.2 eV off. The work and the dipole are unchecked. About a fifth of the library was added after this comparison: most of its magnets, ordered alloys and semimetals, every crystal of over 24 atoms, and those with Pr, Nd or a noble gas.", "properties": {"valence offset": {"bar": "missed, with a mean error in a change of 0.92 eV, against a bar of 0.35 and 1.76 for predicting no change", "least_change_taken_as_resolved": "0.95 eV"}, "conduction offset": {"bar": "missed, with a mean error in a change of 0.70 eV, against a bar of 0.35 and 1.42 for predicting no change", "least_change_taken_as_resolved": "0.95 eV"}}}, "known_limit": "Our DFT code often warns that a k-mesh, which is shifted off Γ, lacks the crystal's symmetry. For 107 bulk crystals with that warning, the HSE06 gaps were within 0.1 eV of VASP's. Its effect on the slabs is untested.", "warnings": ["Nothing tests how far the two crystals would react in time, or whether this interface could be grown. Other faces, endings or oxygen contents can give very different values."], "caution": "Some of these results are doubtful; see the notes after them.", "substrate": {"formula": "Ba2ZnN2", "space_group": "I4/mmm", "lattice_lengths_A": [4.146, 4.146, 12.914], "face": "(001)", "cells_in_the_ending": 1, "outer_planes_before_relaxing": "BaN, Zn at 2.0 Å", "on_the_relaxed_bare_face": "each element's outermost atom lies at a depth of 0.0 Å for Ba, 0.3 Å for N and 2.1 Å for Zn", "hse06_gap_eV": 1.18, "r2scan_rvv10_gap_without_spin_orbit_coupling_eV": 0.67, "spin_orbit_coupling_included": true, "bare_ionisation_energy_eV": 1.68, "bare_electron_affinity_eV": 0.49}, "film": {"formula": "NaScO2", "space_group": "R-3m", "lattice_lengths_A": [3.155, 3.155, 16.061], "face": "(10-14)", "cells_in_the_ending": 1, "outer_planes_before_relaxing": "NaScO₂, NaScO₂ at 2.4 Å", "on_the_relaxed_bare_face": "each element's outermost atom lies at a depth of 0.0 Å for Na, 0.0 Å for O and 0.2 Å for Sc", "note": "The lattice lengths are the unstrained crystal's, and the bare levels the strained film's.", "hse06_gap_eV": 5.79, "r2scan_rvv10_gap_without_spin_orbit_coupling_eV": 4.54, "spin_orbit_coupling_included": false, "bare_ionisation_energy_eV": 6.11, "bare_electron_affinity_eV": 0.32}, "fit": "4 cells of NaScO₂(10-14) on 5 of Ba₂ZnN₂(001), with [04-4-1] along [2-10], in 85.9 Å² and 228 atoms; the film is strained by +3.9% and +1.2% in the plane and −1.1% along its normal", "values": {"valence_offset_eV": -2.89, "conduction_offset_eV": 1.72, "work_of_separation_J_per_m2": 0.72, "shortest_distance_across_A": 2.14, "interface_dipole_eV": 1.54, "alignment": "straddling (type I), with the lower conduction edge in Ba₂ZnN₂ and the higher valence edge in Ba₂ZnN₂"}, "standard_errors": {}, "definitions": {"valence_offset_eV": "The film's valence edge less the substrate's.", "conduction_offset_eV": "The film's conduction edge less the substrate's.", "work_of_separation_J_per_m2": "The energy to part the interface into two relaxed slabs, with the film still strained.", "shortest_distance_across_A": "The shortest distance between an atom of the substrate and one of the film.", "interface_dipole_eV": "How far joining raises the film's levels against the substrate's, from where a common vacuum level puts them."}, "search": ["the learned potential PET-MAD, with D3's dispersion, relaxed 32 placings, and has a work of separation of 0.67 J/m² for this one", "Ba₂ZnN₂ ends, before relaxing and in one cell of its face, in BaN, Zn at 2.0 Å", "NaScO₂ ends, before relaxing and in one cell of its face, in NaScO₂, NaScO₂ at 2.4 Å"], "other_endings": [], "bonding": "shortest distance across 2.14 Å (Sc–N, the film's atom first); contacts within 1.17 times their covalent radii and 0.7 Å of both atoms' shortest: Sc–N 2.3 per nm² at 2.14–2.16 Å, O–Ba 7.0 per nm² at 2.53–3.02 Å, Na–Ba 4.7 per nm² at 3.04–3.50 Å, Sc–Ba 2.3 per nm² at 3.11–3.12 Å", "structure": {"cell_A": [[4.146, 8.292, 0.0], [-8.292, 4.146, 0.0], [0.0, 0.0, 56.0]], "symbols": "Ba N Zn N Ba Ba N Zn N Ba Ba N Zn N Ba Ba N Zn N Ba Ba N Zn N Ba Ba N Zn N Ba Ba N Zn N Ba Ba N Zn N Ba Ba N Zn N Ba Ba N Zn N Ba Ba N Zn N Ba Ba N Zn N Ba Ba N Zn N Ba Ba N Zn N Ba Ba N Zn N Ba Ba N Zn N Ba Ba N Zn N Ba Ba N Zn N Ba Ba N Zn N Ba Ba N Zn N Ba O Na Sc O O Na Sc O O Na Sc O O Na Sc O O Na Sc O O Na Sc O O Na Sc O O Na Sc O O Na Sc O O Na Sc O O Na Sc O O Na Sc O O Na Sc O O Na Sc O O Na Sc O O Na Sc O O Na Sc O O Na Sc O O Na Sc O O Na Sc O O Na Sc O O Na Sc O O Na Sc O O Na Sc O O Na Sc O O Na Sc O O Na Sc O O Na Sc O O Na Sc O O Na Sc O O Na Sc O O Na Sc O", "substrate_atoms": 100, "positions_from_the_learned_potential_A": [[-4.14, 4.14, 7.12], [-2.06, 6.22, 7.51], [-2.07, 6.22, 9.32], [-2.08, 6.22, 11.13], [-0.0, 8.29, 11.27], [-2.07, 6.22, 13.71], [-0.0, 8.29, 13.89], [-4.15, 4.15, 15.71], [-4.15, 4.15, 17.54], [-2.07, 6.22, 17.72], [-4.15, 4.15, 20.16], [-2.07, 6.22, 20.35], [-2.07, 6.22, 22.17], [-2.07, 6.22, 23.99], [-0.0, 8.29, 24.18], [-2.06, 6.2, 26.69], [-0.03, 8.31, 27.02], [-4.25, 4.07, 28.83], [0.27, 8.32, 30.7], [-2.04, 6.09, 30.9], [-4.14, 8.29, 7.12], [-2.06, 10.36, 7.51], [-2.07, 10.36, 9.32], [-2.08, 10.37, 11.13], [-4.15, 4.14, 11.27], [-2.07, 10.36, 13.71], [-4.15, 4.15, 13.89], [-4.15, 8.29, 15.71], [-4.15, 8.29, 17.54], [-2.07, 10.36, 17.72], [-4.15, 8.29, 20.16], [-2.07, 10.36, 20.35], [-2.07, 10.36, 22.17], [-2.07, 10.36, 23.99], [-4.15, 4.15, 24.18], [-2.07, 10.34, 26.62], [-4.16, 4.16, 27.02], [-4.06, 8.17, 28.46], [-4.31, 3.9, 30.68], [-2.05, 10.05, 30.65], [-8.28, 4.14, 7.12], [-6.21, 6.22, 7.51], [-6.22, 6.22, 9.32], [-6.22, 6.22, 11.13], [-4.15, 8.29, 11.27], [-6.22, 6.22, 13.71], [-4.15, 8.29, 13.89], [0.0, 0.0, 15.71], [0.0, 0.0, 17.54], [-6.22, 6.22, 17.72], [-8.29, 4.15, 20.16], [-6.22, 6.22, 20.35], [-6.22, 6.22, 22.17], [-6.22, 6.22, 23.99], [-4.15, 8.29, 24.18], [-6.22, 6.24, 26.6], [-4.23, 8.35, 26.66], [-8.23, 4.12, 28.45], [-3.65, 7.97, 30.17], [-6.41, 5.91, 30.7], [0.01, 4.14, 7.12], [2.08, 6.22, 7.51], [2.08, 6.22, 9.32], [2.07, 6.22, 11.13], [4.14, 8.29, 11.27], [2.07, 6.22, 13.71], [4.15, 8.29, 13.89], [-0.0, 4.15, 15.71], [-0.0, 4.15, 17.54], [2.07, 6.22, 17.72], [0.0, 4.15, 20.16], [2.07, 6.22, 20.35], [2.07, 6.22, 22.17], [2.07, 6.22, 23.99], [4.15, 8.29, 24.18], [2.07, 6.2, 26.59], [-0.04, 0.05, 26.66], [0.02, 4.18, 28.51], [-3.98, 12.31, 30.23], [2.33, 6.4, 30.56], [0.01, 8.29, 7.12], [-2.06, 2.07, 7.51], [-2.07, 2.07, 9.32], [-2.08, 2.08, 11.13], [-0.0, 4.14, 11.27], [-2.07, 2.07, 13.71], [-0.0, 4.15, 13.89], [-0.0, 8.29, 15.71], [-0.0, 8.29, 17.54], [-2.07, 2.07, 17.72], [0.0, 8.29, 20.16], [-2.07, 2.07, 20.35], [-2.07, 2.07, 22.17], [-2.07, 2.07, 23.99], [-0.0, 4.15, 24.18], [-2.07, 2.08, 26.61], [-0.0, 4.18, 26.69], [0.08, 8.27, 28.84], [-0.12, 4.11, 30.28], [-2.06, 2.21, 30.47], [-4.72, 6.91, 48.85], [1.24, 3.72, 48.88], [-4.04, 8.87, 48.66], [-1.08, 4.67, 48.64], [-3.83, 8.94, 46.66], [-5.1, 6.79, 46.54], [0.14, 1.63, 46.58], [0.93, 3.62, 46.44], [0.23, 1.65, 44.45], [-4.13, 8.85, 44.34], [1.06, 3.67, 44.34], [1.88, 5.68, 44.22], [1.19, 3.7, 42.22], [-0.06, 1.56, 42.1], [-5.24, 6.75, 42.1], [-4.42, 8.76, 41.98], [-5.11, 6.78, 39.99], [0.9, 3.61, 39.87], [-4.28, 8.8, 39.87], [-1.39, 4.59, 39.75], [-4.15, 8.83, 37.76], [-5.39, 6.67, 37.69], [-0.23, 1.48, 37.66], [0.6, 3.49, 37.57], [-0.09, 1.53, 35.54], [-4.43, 8.83, 35.54], [0.68, 3.49, 35.53], [1.53, 5.58, 35.42], [0.96, 3.53, 33.45], [-1.22, 4.34, 33.26], [-5.4, 6.77, 33.52], [-4.81, 8.74, 33.28], [-3.69, 3.8, 48.85], [-6.01, 4.75, 48.88], [-3.0, 5.76, 48.66], [-0.04, 1.57, 48.64], [-2.8, 5.83, 46.66], [-4.06, 3.68, 46.54], [-2.97, 10.96, 46.58], [-6.33, 4.65, 46.44], [-2.88, 10.98, 44.45], [-3.09, 5.74, 44.34], [-6.2, 4.7, 44.34], [-5.38, 6.72, 44.22], [-6.06, 4.73, 42.22], [-3.17, 10.89, 42.1], [-4.2, 3.64, 42.1], [-3.38, 5.66, 41.98], [-4.07, 3.67, 39.99], [-6.36, 4.65, 39.87], [-3.25, 5.69, 39.87], [-0.35, 1.48, 39.75], [-3.11, 5.72, 37.76], [-4.35, 3.57, 37.63], [-3.3, 10.84, 37.64], [-6.63, 4.53, 37.51], [-3.19, 10.93, 35.51], [-3.35, 5.54, 35.44], [-6.45, 4.54, 35.4], [-5.63, 6.59, 35.45], [-6.31, 4.81, 33.24], [-0.42, 1.3, 33.26], [-4.36, 3.73, 32.84], [-3.64, 5.68, 33.12], [1.5, 8.99, 48.85], [-0.83, 9.94, 48.88], [-1.96, 2.65, 48.66], [-3.15, 10.89, 48.64], [-1.76, 2.72, 46.66], [1.12, 8.87, 46.54], [-1.93, 7.85, 46.58], [-1.14, 9.84, 46.44], [-1.84, 7.87, 44.45], [-2.05, 2.63, 44.34], [-1.02, 9.88, 44.34], [-4.34, 3.61, 44.22], [-0.88, 9.91, 42.22], [-2.13, 7.78, 42.1], [0.98, 8.82, 42.1], [-2.35, 2.55, 41.98], [1.11, 8.85, 39.99], [-1.17, 9.83, 39.87], [-2.21, 2.58, 39.87], [-3.46, 10.81, 39.75], [-2.08, 2.61, 37.76], [0.78, 8.78, 37.63], [-2.3, 7.75, 37.64], [-1.46, 9.75, 37.48], [-2.19, 7.79, 35.54], [-2.44, 2.46, 35.33], [-1.28, 9.83, 35.3], [-4.64, 3.48, 35.21], [-1.32, 9.81, 33.16], [-3.64, 10.9, 33.28], [0.51, 8.55, 32.84], [-2.66, 2.38, 32.91], [2.53, 5.88, 48.85], [0.21, 6.83, 48.88], [3.22, 7.84, 48.66], [-2.11, 7.78, 48.64], [3.42, 7.9, 46.66], [2.16, 5.76, 46.54], [-0.9, 4.74, 46.58], [-0.11, 6.73, 46.44], [-0.8, 4.76, 44.45], [3.13, 7.81, 44.34], [0.02, 6.77, 44.34], [0.84, 8.79, 44.22], [0.15, 6.81, 42.22], [-1.1, 4.67, 42.1], [2.01, 5.71, 42.1], [2.84, 7.73, 41.98], [2.15, 5.74, 39.99], [-0.14, 6.72, 39.87], [2.97, 7.76, 39.87], [-2.43, 7.7, 39.75], [3.11, 7.79, 37.76], [1.83, 5.68, 37.69], [-1.27, 4.62, 37.66], [-0.45, 6.63, 37.52], [-1.12, 4.61, 35.56], [2.71, 7.76, 35.44], [-0.39, 6.72, 35.41], [0.46, 8.65, 35.18], [-0.27, 6.56, 33.31], [-2.64, 7.86, 33.33], [1.66, 5.53, 33.49], [2.36, 7.45, 33.0]], "relaxed_positions_A": [[-4.14, 4.14, 7.12], [-2.06, 6.22, 7.51], [-2.07, 6.22, 9.32], [-2.08, 6.22, 11.13], [-0.0, 8.29, 11.27], [-2.07, 6.22, 13.71], [0.0, 8.29, 13.89], [-4.15, 4.15, 15.71], [-4.15, 4.15, 17.54], [-2.07, 6.22, 17.72], [-4.15, 4.15, 20.16], [-2.07, 6.22, 20.35], [-2.07, 6.22, 22.17], [-2.07, 6.22, 23.99], [0.0, 8.29, 24.18], [-2.07, 6.2, 26.7], [-0.02, 8.28, 27.07], [-4.24, 4.08, 28.87], [0.23, 8.35, 30.74], [-2.02, 6.14, 30.89], [-4.14, 8.29, 7.12], [-2.06, 10.36, 7.51], [-2.07, 10.36, 9.32], [-2.08, 10.37, 11.13], [-4.15, 4.14, 11.27], [-2.07, 10.36, 13.71], [-4.15, 4.15, 13.89], [-4.15, 8.29, 15.71], [-4.15, 8.29, 17.54], [-2.07, 10.36, 17.72], [-4.15, 8.29, 20.16], [-2.07, 10.36, 20.35], [-2.07, 10.36, 22.17], [-2.07, 10.36, 23.99], [-4.15, 4.15, 24.18], [-2.08, 10.35, 26.64], [-4.14, 4.15, 27.06], [-4.08, 8.19, 28.49], [-4.3, 3.91, 30.72], [-2.05, 10.11, 30.65], [-8.28, 4.14, 7.12], [-6.21, 6.22, 7.51], [-6.22, 6.22, 9.32], [-6.22, 6.22, 11.13], [-4.15, 8.29, 11.27], [-6.22, 6.22, 13.71], [-4.15, 8.29, 13.89], [0.0, 0.0, 15.71], [0.0, 0.0, 17.54], [-6.22, 6.22, 17.72], [-8.29, 4.15, 20.16], [-6.22, 6.22, 20.35], [-6.22, 6.22, 22.17], [-6.22, 6.22, 23.99], [-4.15, 8.29, 24.18], [-6.22, 6.24, 26.62], [-4.19, 8.34, 26.68], [-8.23, 4.15, 28.49], [-3.79, 8.02, 30.23], [-6.38, 6.07, 30.68], [0.01, 4.14, 7.12], [2.08, 6.22, 7.51], [2.08, 6.22, 9.32], [2.07, 6.22, 11.13], [4.14, 8.29, 11.27], [2.07, 6.22, 13.71], [4.15, 8.29, 13.89], [0.0, 4.15, 15.71], [0.0, 4.15, 17.54], [2.07, 6.22, 17.72], [0.0, 4.15, 20.16], [2.07, 6.22, 20.35], [2.07, 6.22, 22.17], [2.07, 6.22, 23.99], [4.15, 8.29, 24.18], [2.08, 6.2, 26.6], [-0.01, 0.01, 26.69], [0.02, 4.19, 28.53], [-4.04, 12.42, 30.28], [2.34, 6.38, 30.57], [0.01, 8.29, 7.12], [-2.06, 2.07, 7.51], [-2.07, 2.07, 9.32], [-2.08, 2.08, 11.13], [-0.0, 4.14, 11.27], [-2.07, 2.07, 13.71], [0.0, 4.15, 13.89], [0.0, 8.29, 15.71], [0.0, 8.29, 17.54], [-2.07, 2.07, 17.72], [0.0, 8.29, 20.16], [-2.07, 2.07, 20.35], [-2.07, 2.07, 22.17], [-2.07, 2.07, 23.99], [0.0, 4.15, 24.18], [-2.06, 2.08, 26.62], [-0.01, 4.14, 26.71], [0.08, 8.27, 28.88], [-0.05, 4.2, 30.32], [-2.04, 2.2, 30.5], [-4.72, 6.92, 48.88], [1.25, 3.72, 48.91], [-4.03, 8.88, 48.69], [-1.07, 4.68, 48.68], [-3.83, 8.94, 46.69], [-5.09, 6.8, 46.58], [0.15, 1.63, 46.61], [0.94, 3.62, 46.47], [0.24, 1.66, 44.49], [-4.12, 8.85, 44.37], [1.06, 3.67, 44.37], [1.88, 5.69, 44.25], [1.2, 3.7, 42.25], [-0.05, 1.57, 42.14], [-5.23, 6.75, 42.14], [-4.41, 8.77, 42.02], [-5.1, 6.78, 40.02], [0.91, 3.62, 39.9], [-4.28, 8.8, 39.9], [-1.38, 4.6, 39.79], [-4.14, 8.83, 37.79], [-5.38, 6.67, 37.72], [-0.22, 1.49, 37.68], [0.6, 3.49, 37.59], [-0.09, 1.53, 35.57], [-4.44, 8.83, 35.57], [0.67, 3.5, 35.54], [1.51, 5.57, 35.43], [0.94, 3.51, 33.46], [-1.25, 4.34, 33.27], [-5.41, 6.76, 33.55], [-4.84, 8.74, 33.3], [-3.68, 3.81, 48.88], [-6.01, 4.76, 48.91], [-2.99, 5.77, 48.69], [-0.03, 1.57, 48.68], [-2.79, 5.84, 46.69], [-4.06, 3.69, 46.58], [-2.96, 10.96, 46.61], [-6.32, 4.66, 46.47], [-2.87, 10.98, 44.49], [-3.08, 5.74, 44.37], [-6.19, 4.71, 44.37], [-5.37, 6.72, 44.25], [-6.06, 4.74, 42.25], [-3.16, 10.9, 42.14], [-4.2, 3.64, 42.14], [-3.38, 5.66, 42.02], [-4.06, 3.68, 40.02], [-6.35, 4.65, 39.9], [-3.24, 5.69, 39.9], [-0.35, 1.49, 39.79], [-3.11, 5.72, 37.79], [-4.35, 3.57, 37.65], [-3.3, 10.85, 37.66], [-6.63, 4.54, 37.54], [-3.21, 10.93, 35.53], [-3.35, 5.54, 35.47], [-6.46, 4.54, 35.42], [-5.64, 6.6, 35.47], [-6.31, 4.81, 33.28], [-0.39, 1.29, 33.23], [-4.37, 3.74, 32.86], [-3.64, 5.67, 33.16], [1.5, 8.99, 48.88], [-0.82, 9.94, 48.91], [-1.96, 2.66, 48.69], [-3.14, 10.9, 48.68], [-1.75, 2.73, 46.69], [1.13, 8.87, 46.58], [-1.93, 7.85, 46.61], [-1.14, 9.84, 46.47], [-1.83, 7.87, 44.49], [-2.05, 2.63, 44.37], [-1.01, 9.89, 44.37], [-4.34, 3.61, 44.25], [-0.88, 9.92, 42.25], [-2.13, 7.79, 42.14], [0.98, 8.83, 42.14], [-2.34, 2.55, 42.02], [1.12, 8.86, 40.02], [-1.17, 9.84, 39.9], [-2.2, 2.58, 39.9], [-3.46, 10.82, 39.79], [-2.07, 2.61, 37.79], [0.79, 8.78, 37.65], [-2.29, 7.76, 37.66], [-1.47, 9.75, 37.5], [-2.2, 7.79, 35.56], [-2.44, 2.46, 35.33], [-1.29, 9.83, 35.3], [-4.66, 3.48, 35.24], [-1.35, 9.83, 33.18], [-3.66, 10.87, 33.28], [0.51, 8.57, 32.86], [-2.68, 2.36, 32.94], [2.54, 5.88, 48.88], [0.21, 6.83, 48.91], [3.22, 7.84, 48.69], [-2.11, 7.79, 48.68], [3.43, 7.91, 46.69], [2.16, 5.76, 46.58], [-0.89, 4.74, 46.61], [-0.1, 6.73, 46.47], [-0.8, 4.76, 44.49], [3.14, 7.82, 44.37], [0.03, 6.78, 44.37], [0.85, 8.8, 44.25], [0.16, 6.81, 42.25], [-1.09, 4.68, 42.14], [2.02, 5.72, 42.14], [2.84, 7.73, 42.02], [2.16, 5.75, 40.02], [-0.13, 6.73, 39.9], [2.98, 7.76, 39.9], [-2.42, 7.71, 39.79], [3.11, 7.8, 37.79], [1.83, 5.67, 37.7], [-1.27, 4.63, 37.68], [-0.45, 6.64, 37.54], [-1.13, 4.6, 35.59], [2.71, 7.76, 35.44], [-0.4, 6.73, 35.42], [0.44, 8.65, 35.2], [-0.29, 6.57, 33.33], [-2.66, 7.86, 33.32], [1.64, 5.53, 33.49], [2.34, 7.45, 33.02]], "largest_force_eV_per_A": 0.017}, "notes_on_the_results": {"warnings": ["The slab of Ba₂ZnN₂ carries a field, by which its levels are put 0.12 eV lower at the interface than in its middle. The values are less sure for that.", "Alone, the slab of Ba₂ZnN₂ has states deep in its gap, as a face that isn't fully reconstructed does. Its bare levels, the dipole and the work may therefore be far from a real surface's, and so may the line-up where the crystals hardly bond."]}, "run_times": ["structure search with the learned potential PET-MAD and D3 (228 atoms): 569 s on 16 vCPUs (AMD EPYC).", "r²SCAN+rVV10 potentials and edges of a bulk crystal in our DFT code, 2 runs (4 to 5 atoms): 4 to 5 s each on 16 vCPUs (AMD EPYC).", "HSE06 band edges of a bulk crystal in our DFT code, 2 runs (4 to 5 atoms): 6 to 9 s each on 16 vCPUs (AMD EPYC, Intel Xeon).", "r²SCAN+rVV10 relaxation of a slab in our DFT code, 3 runs (100 to 228 atoms): 979 to 5,425 s each on 16 vCPUs (Intel Xeon).", "r²SCAN+rVV10 single point of a slab in our DFT code, 2 runs (100 to 228 atoms): 185 to 1,427 s each on 16 vCPUs (Intel Xeon).", "r²SCAN+rVV10 relaxation of a slab in our DFT code (128 atoms): 203 s on 16 vCPUs (Intel Xeon).", "r²SCAN+rVV10 single point of a slab in our DFT code (128 atoms): 61 s on 16 vCPUs (Intel Xeon)."]}